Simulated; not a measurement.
{"formula": "MgRh3In2", "space_group": "P-3m1", "property": "orbital make-up of the electronic states", "method": {"name": "r²SCAN, with Löwdin's projections of the states", "program": "our DFT code", "known_error": "In our tests on 61 crystals, our DFT code and VASP agreed within 0.05 eV on a centre and 1 point on a share nine times in ten, but another choice of orbitals often changes a share by 10 to 60% of itself, and typically moves a centre by 0.1 eV, or by 0.3 for an early metal's d and 0.7 for a metal's p."}, "notes": ["Our DFT code projects the states on free atoms' orbitals, made orthogonal by Löwdin's method, and our own script averages over energy, so counts and shares are approximate.", "A shell's centre is the mean energy of the middle 80% of its filled states, over all its element's atoms, and its marks are the means around their 10% and 90% points. Its count includes its share of the bonds, so a formally empty shell has one too.", "Energies are from the Fermi level, and states are counted down to −12 eV, or −17 for In 5s and In 5p. A shell may have gaps between its marks, so its centre is a mean and needn't be a level. Weight in a distant band can pull a mark far out, and the centre too.", "Densities of states are of both spins, and are converged to about 5%, except beside narrow peaks and in dips. Those at the Fermi level are averaged over about 0.1 eV, so beside a steep edge they take in its tail.", "The rest of the states lies in shells that aren't named, such as most elements' outer s, or in no orbital, as between the atoms. Most metals' empty p shells aren't projected on, so their neighbours' counts and shares take in part of that weight.", "These states are calculated without spin–orbit coupling, which would split In 5p."], "caution": "The crystal's structure or ground state is in some doubt; see the notes after the results.", "values": {"filled_shells": {"Rh 4d": {"electrons_per_atom": 8.6, "centre_eV": -2.15, "lower_mark_eV": -3.9, "upper_mark_eV": -0.9}, "In 5s": {"electrons_per_atom": 1.1, "centre_eV": -6.51, "lower_mark_eV": -8.4, "upper_mark_eV": -3.4}, "In 5p": {"electrons_per_atom": 2.2, "centre_eV": -3.55, "lower_mark_eV": -6.6, "upper_mark_eV": -1.1}}, "states_at_the_fermi_level_per_eV_per_atom": 0.24, "mean_states_per_eV_per_atom_in_ranges_from_the_fermi_level": {"−1.5 to 0 eV": 1.02, "−0.3 to 0 eV": 0.3, "0 to 0.3 eV": 0.16, "0 to 1.5 eV": 0.35}, "shares_at_the_fermi_level_percent": {"Rh 4d": 76, "In 5p": 14, "In 5s": 2, "the rest": 7}, "states_at_the_fermi_level_per_eV_per_atom_of_its_element": {"Rh 4d": 0.36, "In 5s": 0.017, "In 5p": 0.1}}, "structure": {"cell": {"a": 4.482, "c": 5.473}, "sites": [["Mg", "1a", 0, 0, 0], ["Rh", "1b", 0, 0, 0.5], ["Rh", "2d", "1/3", "2/3", 0.172], ["In", "2d", "1/3", "2/3", 0.6776]], "relaxed_in": "r²SCAN", "starting_structure": "a guess, made by putting other elements into another crystal's structure, and relaxing or resizing it with learned potentials"}, "ground_state": {"method": "r²SCAN", "program": "our DFT code", "energy_above_hull_meV_per_atom": 0, "magnetic_order": "none"}, "notes_on_the_results": {"notes": ["Within 1.5 eV of the Fermi level the density of states, per eV and atom and averaged over about 0.1 eV, is highest (2.10) at −1.30 eV. It stays above half of that from −2.33 to −0.88 eV, which reaches beyond those 1.5 eV. Within 1.5 eV of the Fermi level it is lowest (0.14) at +0.20 eV.", "The remaining notes are on the crystal's structure and ground state.", "Learned potentials relaxed some other structures of this formula and put them higher, and DFT didn't calculate them, so one may still be lower."]}, "run_times": {"this_property": ["Our DFT code, r²SCAN single point with density of states (6 atoms, 567 k-points, 3,468-point k-mesh for the density of states): 8 s on 16 vCPUs (AMD EPYC)."]}}